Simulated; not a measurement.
{"series": "Single impacts of Ar on bare Mo(110), along the normal, aimed at point 2 of an evenly scattered sequence", "what_changes": "the impact's energy", "about": "These values are gathered from the members' own records, and the series may have further members that aren't given here. A pair of members is compared in the methods that have both. The methods disagree on it if two put it in opposite orders, each by more than any stated margin, and it's otherwise too close to tell if one is within that margin. Signs are counted likewise. A percentage is null where the mean size is within the margin. Agreement between methods doesn't show that they're right.", "quantities": [{"quantity": "the share of its energy that the projectile takes away, in %", "methods_and_checks": ["Each value is from one trajectory of a neutral atom into a slab at rest, by Born–Oppenheimer dynamics in VASP in the functional that is named. In r²SCAN this method passed our check against measured scattering and trapping of noble gases on Pt and W, which doesn't test damage or sputtering. The periodic cells are small, which can change what leaves and the damage. Such cells were tested against much larger ones with Ar, on a learned potential. Where either cell lost an atom off its top, both lost as many in about 70%. The counts of broken bonds differed by 28% of their mean. Bonds are judged by distance."], "members": [{"member": "25 eV", "note": "In r²SCAN: The Ar is reflected, and keeps 2.20 eV (8.8% of its energy). Nothing else leaves within 499 fs. No bond is left broken or new.", "r²SCAN": 8.8}, {"member": "50 eV", "note": "In r²SCAN: The Ar is reflected, and keeps 6.58 eV (13.2% of its energy). Nothing else leaves within 645 fs. No bond is left broken or new. Its own record lists a doubt.", "r²SCAN": 13.2}]}, {"quantity": "the projectile's greatest depth beneath the host's highest atom, in Å", "methods_and_checks": ["Each value is from one trajectory of a neutral atom into a slab at rest, by Born–Oppenheimer dynamics in VASP in the functional that is named. In r²SCAN this method passed our check against measured scattering and trapping of noble gases on Pt and W, which doesn't test damage or sputtering."], "members": [{"member": "25 eV", "r²SCAN": 0.0}, {"member": "50 eV", "note": "Its own record lists a doubt.", "r²SCAN": 0.89}]}, {"quantity": "the greatest kinetic energy of any of the slab's atoms, in eV", "methods_and_checks": ["Each value is from one trajectory of a neutral atom into a slab at rest, by Born–Oppenheimer dynamics in VASP in the functional that is named. In r²SCAN this method passed our check against measured scattering and trapping of noble gases on Pt and W, which doesn't test damage or sputtering."], "members": [{"member": "25 eV", "r²SCAN": 5.07}, {"member": "50 eV", "note": "Its own record lists a doubt.", "r²SCAN": 20.42}]}, {"quantity": "the potential energy at the step with the greatest force on the projectile, in eV", "methods_and_checks": ["Single points in VASP on structures from one r²SCAN trajectory for each member, counted from the slab at rest and the projectile far away. All the methods share those structures, and what an impact leaves is partly chance, so their agreement doesn't make a jump between members a trend. No such energy has been checked against a measurement."], "members": [{"member": "25 eV", "r²SCAN": 14.12, "r²SCAN+rVV10": 13.9, "PBEsol": 12.93, "RPBE": 14.94}, {"member": "50 eV", "note": "Its own record lists a doubt.", "r²SCAN": 29.25, "r²SCAN+rVV10": 28.99, "PBEsol": 27.6, "RPBE": 30.25}], "agreement": {"margin": 0.2, "all methods": {"on_each_member's_sign": {"agree": 2, "disagree": 0}, "on_each_pair's_order": {"agree": 1, "disagree": 0}}, "r²SCAN+rVV10 against r²SCAN": {"on_each_member's_sign": {"agree": 2, "disagree": 0}, "on_each_pair's_order": {"agree": 1, "disagree": 0}, "mean_difference": -0.24, "mean_absolute_difference_as_percent_of_the_mean_size": 1.1, "mean_absolute_difference_in_changes_between_members_as_percent_of_their_mean_size": 0.3}, "PBEsol against r²SCAN": {"on_each_member's_sign": {"agree": 2, "disagree": 0}, "on_each_pair's_order": {"agree": 1, "disagree": 0}, "mean_difference": -1.42, "mean_absolute_difference_as_percent_of_the_mean_size": 6.5, "mean_absolute_difference_in_changes_between_members_as_percent_of_their_mean_size": 3.0}, "RPBE against r²SCAN": {"on_each_member's_sign": {"agree": 2, "disagree": 0}, "on_each_pair's_order": {"agree": 1, "disagree": 0}, "mean_difference": 0.91, "mean_absolute_difference_as_percent_of_the_mean_size": 4.2, "mean_absolute_difference_in_changes_between_members_as_percent_of_their_mean_size": 1.2}}}]}